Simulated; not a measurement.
{"series": "Ordered monolayers: R = undecyl; bare W(110); 3.54 molecules per nm²", "what_changes": "the head", "about": "These values are gathered from the members' own records, and the series may have further members that aren't given here. A pair of members is compared in the methods that have both. The methods disagree on it if two put it in opposite orders, each by more than any stated margin, and it's otherwise too close to tell if one is within that margin. Signs are counted likewise. A percentage is null where the mean size is within the margin. Agreement between methods doesn't show that they're right.", "quantities": [{"quantity": "the energy of the equation, per molecule, in eV", "methods_and_checks": ["Plane-wave PAW DFT in VASP 6.6.1, at 0 K with no vibrations. rev-vdW-DF2 relaxed the structures, and r²SCAN+rVV10, optB88-vdW and BEEF-vdW are single points on those. These calculations missed our marks against measured monolayers, as their changes of work function are off by 69 to 87%, mostly too negative, and their energies are unchecked. A second, harder search of 55 random layers found a packing over 0.1 eV lower for 3 of them, by up to 0.3 eV (16%). It moved their changes of work function, which depend strongly on the packing, by about 0.14 eV (12%) on average, and by up to 1.6 eV."], "members": [{"member": "R–COOH → RCOO* + ½ H₂", "note": "A carboxylate has bent over, and binds through its carbon too, with two single C–O bonds. Its dipole is unlike the upright form's.", "rev-vdW-DF2": -3.15, "r²SCAN+rVV10": -3.26, "optB88-vdW": -3.51, "BEEF-vdW": -2.38}, {"member": "R–PO(OH)₂ → RPO₃H* + ½ H₂", "rev-vdW-DF2": -3.5, "r²SCAN+rVV10": -3.69, "optB88-vdW": -3.96, "BEEF-vdW": -2.97}, {"member": "R–SH → RS* + ½ H₂", "rev-vdW-DF2": -3.34, "r²SCAN+rVV10": -3.48, "optB88-vdW": -3.61, "BEEF-vdW": -2.87}], "agreement": {"margin": 0.1, "all methods": {"on_each_member's_sign": {"agree": 3, "disagree": 0}, "on_each_pair's_order": {"agree": 1, "disagree": 0, "too_close_to_tell": 2}}, "r²SCAN+rVV10 against rev-vdW-DF2": {"on_each_member's_sign": {"agree": 3, "disagree": 0}, "on_each_pair's_order": {"agree": 3, "disagree": 0}, "mean_difference": -0.147, "mean_absolute_difference_as_percent_of_the_mean_size": 4.4, "mean_absolute_difference_in_changes_between_members_as_percent_of_their_mean_size": 22.9}, "optB88-vdW against rev-vdW-DF2": {"on_each_member's_sign": {"agree": 3, "disagree": 0}, "on_each_pair's_order": {"agree": 2, "disagree": 0, "too_close_to_tell": 1}, "mean_difference": -0.363, "mean_absolute_difference_as_percent_of_the_mean_size": 10.9, "mean_absolute_difference_in_changes_between_members_as_percent_of_their_mean_size": 54.3}, "BEEF-vdW against rev-vdW-DF2": {"on_each_member's_sign": {"agree": 3, "disagree": 0}, "on_each_pair's_order": {"agree": 2, "disagree": 0, "too_close_to_tell": 1}, "mean_difference": 0.59, "mean_absolute_difference_as_percent_of_the_mean_size": 17.7, "mean_absolute_difference_in_changes_between_members_as_percent_of_their_mean_size": 85.7}}}, {"quantity": "the change of work function, in eV", "methods_and_checks": ["Plane-wave PAW DFT in VASP 6.6.1, at 0 K with no vibrations. rev-vdW-DF2 relaxed the structures, and r²SCAN+rVV10, optB88-vdW and BEEF-vdW are single points on those. These calculations missed our marks against measured monolayers, as their changes of work function are off by 69 to 87%, mostly too negative, and their energies are unchecked. A second, harder search of 55 random layers found a packing over 0.1 eV lower for 3 of them, by up to 0.3 eV (16%). It moved their changes of work function, which depend strongly on the packing, by about 0.14 eV (12%) on average, and by up to 1.6 eV."], "members": [{"member": "R–COOH → RCOO* + ½ H₂", "note": "A carboxylate has bent over, and binds through its carbon too, with two single C–O bonds. Its dipole is unlike the upright form's.", "rev-vdW-DF2": -1.06, "r²SCAN+rVV10": -1.18, "optB88-vdW": -0.99, "BEEF-vdW": -0.95}, {"member": "R–PO(OH)₂ → RPO₃H* + ½ H₂", "rev-vdW-DF2": -2.03, "r²SCAN+rVV10": -2.18, "optB88-vdW": -2.0, "BEEF-vdW": -1.96}, {"member": "R–SH → RS* + ½ H₂", "rev-vdW-DF2": -1.76, "r²SCAN+rVV10": -1.85, "optB88-vdW": -1.73, "BEEF-vdW": -1.65}], "agreement": {"margin": 0.3, "all methods": {"on_each_member's_sign": {"agree": 3, "disagree": 0}, "on_each_pair's_order": {"agree": 2, "disagree": 0, "too_close_to_tell": 1}}, "r²SCAN+rVV10 against rev-vdW-DF2": {"on_each_member's_sign": {"agree": 3, "disagree": 0}, "on_each_pair's_order": {"agree": 2, "disagree": 0, "too_close_to_tell": 1}, "mean_difference": -0.12, "mean_absolute_difference_as_percent_of_the_mean_size": 7.4, "mean_absolute_difference_in_changes_between_members_as_percent_of_their_mean_size": 6.2}, "optB88-vdW against rev-vdW-DF2": {"on_each_member's_sign": {"agree": 3, "disagree": 0}, "on_each_pair's_order": {"agree": 2, "disagree": 0, "too_close_to_tell": 1}, "mean_difference": 0.0433, "mean_absolute_difference_as_percent_of_the_mean_size": 2.7, "mean_absolute_difference_in_changes_between_members_as_percent_of_their_mean_size": 4.1}, "BEEF-vdW against rev-vdW-DF2": {"on_each_member's_sign": {"agree": 3, "disagree": 0}, "on_each_pair's_order": {"agree": 2, "disagree": 0, "too_close_to_tell": 1}, "mean_difference": 0.0967, "mean_absolute_difference_as_percent_of_the_mean_size": 6.0, "mean_absolute_difference_in_changes_between_members_as_percent_of_their_mean_size": 4.1}}}]}